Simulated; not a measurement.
{"material": "P4/nmm PrOBr(001) on P-4m2 HgCdTe₂(001) [zincblende (100)]", "family": "junctions of semiconductors and insulators", "design": {"substrate": "HgCdTe2", "film": "PrOBr", "fit": 1}, "method": "One abrupt interface between two stoichiometric slabs in vacuum, at 0 K, with the film strained to the substrate. Indices are on the axes of each space group's standard setting. Each crystal was relaxed beforehand in r²SCAN+rVV10 in VASP. The learned potential PET-MAD ranked its faces and endings, and with D3 chose the arrangement, and but for magnetic metals and some other magnets set the film's thinning and inner displacements and each slab's far face, which DFT holds as they are. r²SCAN+rVV10 in our DFT code (PAW, 480 eV, dipole correction) relaxed up to 6 Å on each side of the interface, and the same atoms of each slab alone, for up to three pairs of endings. The values are those of the pair with the highest work of separation less the cost of its two cuts, which is the potential's less what the bare slabs gain in DFT. Band edges are those of the unstrained bulk crystals in HSE06, plus any spin–orbit shift from r²SCAN in VASP, lined up by the atoms' potentials in each slab's middle, and followed to the interface along any field there.", "check_against_measurements": {"summary": "The valence offsets were compared with published measurements on 103 pairs, whatever face was measured, and the conduction offsets on 40, many of them derived from measured gaps. They were 0.91 and 0.93 eV off (root mean square). Half of the valence offsets were within 0.38 eV, but 19 missed by over 1 eV, and the worst by 3.9 eV. Sorted afterwards, those with a face that is said to be made neutral by a partly filled plane, or with a warning of a field, did no better than predicting no change, and those with a gap of over 6 eV were about 1.2 eV off. The work and the dipole are unchecked. About a fifth of the library was added after this comparison: most of its magnets, ordered alloys and semimetals, every crystal of over 24 atoms, and those with Pr, Nd or a noble gas.", "properties": {"valence offset": {"bar": "missed, with a mean error in a change of 0.92 eV, against a bar of 0.35 and 1.76 for predicting no change", "least_change_taken_as_resolved": "0.95 eV"}, "conduction offset": {"bar": "missed, with a mean error in a change of 0.70 eV, against a bar of 0.35 and 1.42 for predicting no change", "least_change_taken_as_resolved": "0.95 eV"}}}, "warnings": ["Spin–orbit coupling may close or invert HgCdTe₂'s gap, which these edges don't allow for, so they may be out by a few tenths of an eV.", "Under this face, HgCdTe₂'s ordered cell has planes with unlike shares of Hg and Cd, where a random alloy's are alike. So its bare levels and the values belong to this ordering and ending, and needn't be the alloy's.", "The 4f electrons of Pr are held in the core, as for a trivalent atom, by pslibrary's PAW files with an added f projector that was set by agreement with VASP.", "HgCdTe₂ is a small ordered cell, which stands for a crystal whose mixed atoms are usually disordered. Its gap and band edges may differ from a random one's by a few tenths of an eV.", "In real PrOBr, 4f levels can lie inside this gap, which may then be narrower by over 1 eV, with a higher valence edge, and neither code has them.", "Nothing tests how far the two crystals would react in time, or whether this interface could be grown. Other faces, endings or oxygen contents can give very different values."], "caution": "Some of these results are doubtful; see the notes after them.", "substrate": {"formula": "HgCdTe2", "space_group": "P-4m2", "lattice_lengths_A": [4.609, 4.609, 6.555], "face": "(001)", "cells_in_the_ending": 2, "outer_planes_before_relaxing": "Hg, Te₂ at 1.6 Å", "on_the_relaxed_bare_face": "each element's outermost atom lies at a depth of 0.0 Å for Hg, 0.1 Å for Te and 1.8 Å for Cd", "hse06_gap_eV": 0.43, "r2scan_rvv10_gap_without_spin_orbit_coupling_eV": 0.29, "spin_orbit_coupling_included": true, "bare_ionisation_energy_eV": 5.07, "bare_electron_affinity_eV": 4.63}, "film": {"formula": "PrOBr", "space_group": "P4/nmm", "lattice_lengths_A": [4.102, 4.102, 7.367], "face": "(001)", "cells_in_the_ending": 1, "outer_planes_before_relaxing": "Br, Pr at 1.5 Å, O₂ at 2.7 Å", "on_the_relaxed_bare_face": "each element's outermost atom lies at a depth of 0.0 Å for Br, 1.6 Å for Pr and 2.8 Å for O", "note": "The lattice lengths are the unstrained crystal's, and the bare levels the strained film's.", "hse06_gap_eV": 5.38, "r2scan_rvv10_gap_without_spin_orbit_coupling_eV": 4.8, "spin_orbit_coupling_included": true, "bare_ionisation_energy_eV": 7.72, "bare_electron_affinity_eV": 2.35}, "fit": "5 cells of PrOBr(001) on 4 of HgCdTe₂(001), with [2-10] along [010], in 85.0 Å² and 154 atoms; the film is strained by +0.5% and +0.5% in the plane and −0.5% along its normal", "values": {"valence_offset_eV": -2.78, "conduction_offset_eV": 2.17, "work_of_separation_J_per_m2": 0.18, "shortest_distance_across_A": 3.53, "interface_dipole_eV": -0.12, "alignment": "straddling (type I), with the lower conduction edge in HgCdTe₂ and the higher valence edge in HgCdTe₂"}, "standard_errors": {}, "definitions": {"valence_offset_eV": "The film's valence edge less the substrate's.", "conduction_offset_eV": "The film's conduction edge less the substrate's.", "work_of_separation_J_per_m2": "The energy to part the interface into two relaxed slabs, with the film still strained.", "shortest_distance_across_A": "The shortest distance between an atom of the substrate and one of the film.", "interface_dipole_eV": "How far joining raises the film's levels against the substrate's, from where a common vacuum level puts them."}, "search": ["the learned potential PET-MAD, with D3's dispersion, relaxed 32 placings, and has a work of separation of 0.17 J/m² for this one", "HgCdTe₂(001) is made neutral by a partly filled outer plane, and ends, before relaxing and in 2 cells of its face, in Hg, Te₂ at 1.6 Å", "PrOBr ends, before relaxing and in one cell of its face, in Br, Pr at 1.5 Å, O₂ at 2.7 Å", "HgCdTe₂'s indices are on its ordered cell's axes, and its (001) is the (100) face of its parent zincblende", "the potential has no spin, and was given La in place of Pr"], "other_endings": [], "bonding": "shortest distance across 3.53 Å (Br–Hg, the film's atom first); contacts within 1.17 times their covalent radii and 0.7 Å of both atoms' shortest: none", "structure": {"cell_A": [[0.0, 9.218, 0.0], [-9.218, 0.0, 0.0], [0.0, 0.0, 60.48]], "symbols": "Hg Te Te Cd Cd Te Te Hg Hg Te Te Cd Cd Te Te Hg Hg Te Te Cd Cd Te Te Hg Hg Te Te Cd Cd Te Te Hg Hg Te Te Cd Cd Te Te Hg Hg Te Te Cd Cd Te Te Hg Hg Te Te Cd Cd Te Te Hg Hg Te Te Cd Cd Te Te Hg Br Pr O O Pr Br Br Pr O O Pr Br Br Pr O O Pr Br Br Pr O O Pr Br Br Pr O O Pr Br Br Pr O O Pr Br Br Pr O O Pr Br Br Pr O O Pr Br Br Pr O O Pr Br Br Pr O O Pr Br Br Pr O O Pr Br Br Pr O O Pr Br Br Pr O O Pr Br Br Pr O O Pr Br Br Pr O O Pr Br", "substrate_atoms": 64, "positions_from_the_learned_potential_A": [[-9.22, 0.0, 6.75], [-9.22, 6.58, 6.86], [-0.0, 2.63, 6.87], [-6.91, 2.3, 8.56], [-6.92, 6.9, 8.56], [-6.9, 4.6, 10.19], [-2.32, 4.6, 10.19], [0.0, 0.0, 11.84], [0.0, 4.61, 11.84], [-0.0, 6.91, 13.49], [0.0, 2.3, 13.49], [-6.91, 2.3, 15.12], [-6.91, 6.91, 15.12], [-6.91, 4.61, 16.75], [-2.3, 4.61, 16.75], [0.0, 0.0, 18.4], [0.0, 4.61, 18.4], [-0.0, 6.91, 20.04], [0.0, 2.3, 20.04], [-6.91, 2.3, 21.67], [-6.91, 6.91, 21.67], [-6.91, 4.61, 23.31], [-2.3, 4.61, 23.31], [0.0, 0.0, 24.95], [0.0, 4.61, 24.95], [-0.05, 6.9, 26.59], [-0.06, 2.32, 26.58], [-6.92, 2.3, 28.11], [-6.91, 6.9, 28.15], [-6.62, 4.58, 29.8], [-2.66, 4.6, 30.03], [-0.02, 4.57, 30.11], [-4.61, 4.61, 6.75], [-4.61, 1.98, 6.86], [-4.61, 7.24, 6.87], [-2.3, 6.91, 8.56], [-2.31, 2.3, 8.56], [-2.29, 9.21, 10.19], [-6.93, 9.21, 10.19], [-4.61, 4.61, 11.84], [-4.61, 0.0, 11.84], [-4.61, 2.3, 13.49], [-4.61, 6.91, 13.49], [-2.3, 6.91, 15.12], [-2.3, 2.3, 15.12], [-2.3, 0.0, 16.75], [-6.91, 0.0, 16.75], [-4.61, 4.61, 18.4], [-4.61, 0.0, 18.4], [-4.61, 2.3, 20.04], [-4.61, 6.91, 20.04], [-2.3, 6.91, 21.67], [-2.3, 2.3, 21.67], [-2.3, 0.0, 23.31], [-6.91, 0.0, 23.31], [-4.61, 4.61, 24.95], [-4.61, 0.0, 24.95], [-4.56, 2.29, 26.58], [-4.56, 6.93, 26.59], [-2.3, 6.91, 28.33], [-2.31, 2.31, 28.32], [-1.96, 0.01, 30.02], [-7.22, 0.01, 29.78], [-4.6, 0.01, 30.1], [-6.84, 2.4, 53.73], [-5.92, 5.17, 52.13], [-7.76, 4.25, 50.93], [-5.0, 3.33, 50.93], [-6.84, 2.41, 49.72], [-5.92, 5.17, 48.22], [-6.84, 2.41, 46.22], [-5.92, 5.17, 44.73], [-7.76, 4.25, 43.55], [-5.0, 3.33, 43.55], [-6.84, 2.41, 42.37], [-5.92, 5.17, 40.89], [-6.84, 2.41, 38.89], [-5.91, 5.17, 37.4], [-7.76, 4.25, 36.18], [-4.99, 3.33, 36.17], [-6.84, 2.41, 34.99], [-5.9, 5.21, 33.42], [-3.16, 4.25, 53.73], [-2.23, 7.01, 52.13], [-4.07, 6.09, 50.93], [-1.31, 5.17, 50.93], [-3.16, 4.25, 49.72], [-2.23, 7.01, 48.22], [-3.16, 4.25, 46.22], [-2.23, 7.02, 44.73], [-4.08, 6.09, 43.55], [-1.31, 5.17, 43.55], [-3.16, 4.25, 42.37], [-2.23, 7.01, 40.89], [-3.16, 4.25, 38.89], [-2.23, 7.02, 37.39], [-4.07, 6.09, 36.18], [-1.31, 5.17, 36.17], [-3.16, 4.26, 34.96], [-2.23, 7.0, 33.38], [-5.0, 7.94, 53.73], [-4.08, 1.48, 52.13], [-5.92, 0.56, 50.93], [-3.15, 8.86, 50.93], [-5.0, 7.94, 49.72], [-4.08, 1.48, 48.22], [-5.0, 7.94, 46.22], [-4.08, 1.49, 44.73], [-5.92, 0.56, 43.55], [-3.16, 8.86, 43.55], [-5.0, 7.94, 42.37], [-4.08, 1.48, 40.89], [-5.0, 7.94, 38.89], [-4.07, 1.49, 37.38], [-5.92, 0.57, 36.19], [-3.15, 8.87, 36.17], [-5.01, 7.94, 34.99], [-4.13, 1.49, 33.34], [-1.31, 0.56, 53.73], [-0.39, 3.33, 52.13], [-2.23, 2.41, 50.93], [-8.68, 1.48, 50.93], [-1.31, 0.56, 49.72], [-0.39, 3.33, 48.22], [-1.31, 0.56, 46.22], [-0.39, 3.33, 44.73], [-2.23, 2.41, 43.55], [-8.69, 1.49, 43.55], [-1.31, 0.56, 42.37], [-0.39, 3.33, 40.89], [-1.31, 0.56, 38.89], [-0.4, 3.33, 37.38], [-2.23, 2.41, 36.15], [-8.69, 1.49, 36.17], [-1.31, 0.55, 34.96], [-0.34, 3.31, 33.34], [-8.69, 6.09, 53.73], [-7.76, 8.86, 52.13], [-0.39, 7.94, 50.93], [-6.84, 7.02, 50.93], [-8.69, 6.1, 49.72], [-7.77, 8.86, 48.22], [-8.69, 6.09, 46.22], [-7.76, 8.86, 44.73], [-0.39, 7.94, 43.55], [-6.84, 7.02, 43.55], [-8.69, 6.09, 42.37], [-7.77, 8.86, 40.89], [-8.69, 6.09, 38.89], [-7.77, 8.87, 37.4], [-0.4, 7.94, 36.18], [-6.84, 7.02, 36.2], [-8.68, 6.1, 34.99], [-7.78, 8.83, 33.44]], "relaxed_positions_A": [[-9.22, 0.0, 6.75], [-9.22, 6.58, 6.86], [-0.0, 2.63, 6.87], [-6.91, 2.3, 8.56], [-6.92, 6.9, 8.56], [-6.9, 4.6, 10.19], [-2.32, 4.6, 10.19], [0.0, 0.0, 11.84], [0.0, 4.61, 11.84], [0.0, 6.91, 13.49], [0.0, 2.3, 13.49], [-6.91, 2.3, 15.12], [-6.91, 6.91, 15.12], [-6.91, 4.61, 16.75], [-2.3, 4.61, 16.75], [0.0, 0.0, 18.4], [0.0, 4.61, 18.4], [0.0, 6.91, 20.04], [0.0, 2.3, 20.04], [-6.91, 2.3, 21.67], [-6.91, 6.91, 21.67], [-6.91, 4.61, 23.31], [-2.3, 4.61, 23.31], [0.0, 0.0, 24.95], [0.0, 4.61, 24.95], [-0.04, 6.9, 26.59], [-0.05, 2.32, 26.58], [-6.92, 2.3, 28.13], [-6.91, 6.9, 28.16], [-6.61, 4.58, 29.83], [-2.69, 4.61, 30.0], [-0.03, 4.58, 30.1], [-4.61, 4.61, 6.75], [-4.61, 1.98, 6.86], [-4.61, 7.24, 6.87], [-2.3, 6.91, 8.56], [-2.31, 2.3, 8.56], [-2.29, 9.21, 10.19], [-6.93, 9.21, 10.19], [-4.61, 4.61, 11.84], [-4.61, 0.0, 11.84], [-4.61, 2.3, 13.49], [-4.61, 6.91, 13.49], [-2.3, 6.91, 15.12], [-2.3, 2.3, 15.12], [-2.3, 0.0, 16.75], [-6.91, 0.0, 16.75], [-4.61, 4.61, 18.4], [-4.61, 0.0, 18.4], [-4.61, 2.3, 20.04], [-4.61, 6.91, 20.04], [-2.3, 6.91, 21.67], [-2.3, 2.3, 21.67], [-2.3, 0.0, 23.31], [-6.91, 0.0, 23.31], [-4.61, 4.61, 24.95], [-4.61, 0.0, 24.95], [-4.57, 2.29, 26.58], [-4.57, 6.93, 26.59], [-2.3, 6.92, 28.31], [-2.31, 2.31, 28.3], [-1.93, 0.02, 29.99], [-7.22, 0.01, 29.81], [-4.58, 0.03, 30.1], [-6.84, 2.4, 53.69], [-5.92, 5.17, 52.09], [-7.76, 4.25, 50.89], [-5.0, 3.33, 50.89], [-6.84, 2.41, 49.68], [-5.92, 5.17, 48.18], [-6.84, 2.41, 46.18], [-5.92, 5.17, 44.69], [-7.76, 4.25, 43.51], [-5.0, 3.33, 43.51], [-6.84, 2.41, 42.34], [-5.92, 5.17, 40.85], [-6.84, 2.41, 38.85], [-5.92, 5.17, 37.37], [-7.76, 4.25, 36.19], [-4.99, 3.33, 36.17], [-6.84, 2.41, 35.01], [-5.9, 5.22, 33.47], [-3.16, 4.25, 53.69], [-2.23, 7.01, 52.09], [-4.07, 6.09, 50.89], [-1.31, 5.17, 50.89], [-3.16, 4.25, 49.68], [-2.23, 7.01, 48.18], [-3.15, 4.25, 46.18], [-2.23, 7.02, 44.69], [-4.08, 6.09, 43.51], [-1.31, 5.17, 43.51], [-3.16, 4.25, 42.34], [-2.23, 7.01, 40.85], [-3.15, 4.25, 38.85], [-2.23, 7.01, 37.36], [-4.07, 6.09, 36.19], [-1.31, 5.17, 36.17], [-3.16, 4.26, 34.99], [-2.23, 7.01, 33.42], [-5.0, 7.93, 53.69], [-4.08, 1.48, 52.09], [-5.92, 0.56, 50.89], [-3.15, 8.86, 50.89], [-5.0, 7.94, 49.68], [-4.08, 1.48, 48.18], [-5.0, 7.94, 46.18], [-4.08, 1.49, 44.69], [-5.92, 0.56, 43.51], [-3.16, 8.86, 43.51], [-5.0, 7.94, 42.34], [-4.08, 1.48, 40.85], [-5.0, 7.94, 38.85], [-4.07, 1.49, 37.35], [-5.92, 0.57, 36.19], [-3.15, 8.86, 36.17], [-5.0, 7.93, 35.02], [-4.13, 1.49, 33.38], [-1.31, 0.56, 53.69], [-0.39, 3.33, 52.09], [-2.23, 2.4, 50.89], [-8.68, 1.48, 50.89], [-1.31, 0.56, 49.68], [-0.39, 3.33, 48.18], [-1.31, 0.56, 46.18], [-0.39, 3.33, 44.69], [-2.23, 2.41, 43.51], [-8.69, 1.48, 43.51], [-1.31, 0.56, 42.34], [-0.39, 3.33, 40.85], [-1.31, 0.56, 38.85], [-0.4, 3.32, 37.35], [-2.23, 2.41, 36.15], [-8.69, 1.48, 36.18], [-1.31, 0.55, 34.99], [-0.34, 3.32, 33.38], [-8.69, 6.09, 53.69], [-7.76, 8.86, 52.09], [-0.39, 7.94, 50.89], [-6.84, 7.01, 50.89], [-8.69, 6.09, 49.68], [-7.76, 8.86, 48.18], [-8.68, 6.09, 46.18], [-7.76, 8.86, 44.69], [-0.39, 7.94, 43.51], [-6.84, 7.02, 43.51], [-8.69, 6.09, 42.34], [-7.76, 8.86, 40.85], [-8.68, 6.09, 38.85], [-7.77, 8.86, 37.37], [-0.4, 7.94, 36.19], [-6.84, 7.01, 36.21], [-8.68, 6.1, 35.02], [-7.78, 8.82, 33.49]], "largest_force_eV_per_A": 0.009}, "notes_on_the_results": {"warnings": ["HgCdTe₂'s bare levels, and so the dipole, are those of its partly filled plane, and may be far from a real surface's. So may the line-up, where the crystals hardly bond.", "The joined cell has rearranged, moving an atom of Hg in HgCdTe₂ by 1.4 Å, and another search could end elsewhere.", "Alone, the slab of HgCdTe₂ has rearranged, moving an atom of Hg by 1.5 Å, much as in the joined cell. Its bare levels are that slab's, and the work is measured against it."]}, "run_times": ["structure search with the learned potential PET-MAD and D3 (154 atoms): 207 s on 16 vCPUs (AMD EPYC).", "r²SCAN+rVV10 potentials and edges of a bulk crystal in our DFT code, 2 runs (4 to 6 atoms): 4 to 11 s each on 16 vCPUs (AMD EPYC).", "HSE06 band edges of a bulk crystal in our DFT code (4 atoms): 8 s on 16 vCPUs (AMD EPYC).", "HSE06 band edges of a bulk crystal in our DFT code (6 atoms): 23 s on 16 vCPUs (AMD EPYC).", "r²SCAN+rVV10 relaxation of a slab in our DFT code, 3 runs (64 to 154 atoms): 113 to 529 s each on 16 vCPUs (Intel Xeon).", "r²SCAN+rVV10 single point of a slab in our DFT code, 3 runs (64 to 154 atoms): 58 to 272 s each on 16 vCPUs (Intel Xeon)."]}